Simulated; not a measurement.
{"series": "Adsorption of N2 on NHx-ended nitrides", "what_changes": "the nitride", "about": "These values are gathered from the members' own records, and the series may have further members that aren't given here. A pair of members is compared in the methods that have both. The methods disagree on it if two put it in opposite orders, each by more than any stated margin, and it's otherwise too close to tell if one is within that margin. Signs are counted likewise. A percentage is null where the mean size is within the margin. Agreement between methods doesn't show that they're right.", "quantities": [{"quantity": "adsorption energy, in eV", "methods_and_checks": ["Plane-wave PAW DFT, with one adsorbate in a periodic slab's cell. A learned potential proposed the poses, r²SCAN+rVV10 relaxed the best, and the other functionals took its lowest structure, which they relaxed again on metals and left as it was elsewhere, so another form may be lower in them. Each value is for the lowest structure found in which the adsorbate stays whole, counted from the clean slab and the free adsorbate, and is negative for binding. A member that reacted in every start, or in effect in its lowest structure, is missing. Reactions weren't searched for and no barrier was calculated, so a member with no remark on a lower product may be only metastable too. Members can also differ in their cell, as each one's coverage shows, and unlike surfaces in their slab's thickness and in how fully they're ended."], "members": [{"member": "AlN(0001), with NH₂ on three in four of the top Al atoms and NH₃ on the rest", "note": "1.0 per nm²; no bond to the surface; its class is unchecked against measurements", "r²SCAN+rVV10": -0.11, "rev-vdW-DF2": -0.09, "RPBE-D3": -0.11, "HSE06-D3": -0.11, "ωB97M-V": -0.11}, {"member": "β-Si₃N₄(0001) with 6.0 NH₂ and 6.0 NH per nm²", "note": "0.7 per nm²; no bond to the surface; its class is unchecked against measurements", "r²SCAN+rVV10": -0.13, "rev-vdW-DF2": -0.11, "RPBE-D3": -0.14, "HSE06-D3": -0.14, "ωB97M-V": -0.13}, {"member": "TiN(111), with a full layer of NH in the places of the next N", "note": "1.1 per nm²; no bond to the surface; its class is unchecked against measurements", "r²SCAN+rVV10": -0.12, "rev-vdW-DF2": -0.1, "vdW-DF2": -0.13}, {"member": "GaN(0001), with NH₂ on three in four of the top Ga atoms and NH₃ on the rest", "note": "1.0 per nm²; no bond to the surface; its class is unchecked against measurements", "r²SCAN+rVV10": -0.11, "rev-vdW-DF2": -0.09, "RPBE-D3": -0.1, "HSE06-D3": -0.11, "ωB97M-V": -0.11}, {"member": "θ-TaN(0001), with a full layer of NH in the places of the next N", "note": "1.1 per nm²; no bond to the surface; its class is unchecked against measurements", "r²SCAN+rVV10": -0.12, "rev-vdW-DF2": -0.1, "vdW-DF2": -0.13}], "agreement": {"margin": 0.05, "all methods": {"on_each_member's_sign": {"agree": 5, "disagree": 0}, "on_each_pair's_order": {"agree": 0, "disagree": 0, "too_close_to_tell": 10}}, "rev-vdW-DF2 against r²SCAN+rVV10": {"on_each_member's_sign": {"agree": 5, "disagree": 0}, "on_each_pair's_order": {"agree": 0, "disagree": 0, "too_close_to_tell": 10}, "mean_difference": 0.02, "mean_absolute_difference_as_percent_of_the_mean_size": 16.9, "mean_absolute_difference_in_changes_between_members_as_percent_of_their_mean_size": null}, "RPBE-D3 against r²SCAN+rVV10": {"on_each_member's_sign": {"agree": 3, "disagree": 0}, "on_each_pair's_order": {"agree": 0, "disagree": 0, "too_close_to_tell": 3}, "mean_difference": 0.0, "mean_absolute_difference_as_percent_of_the_mean_size": 5.7, "mean_absolute_difference_in_changes_between_members_as_percent_of_their_mean_size": null}, "HSE06-D3 against r²SCAN+rVV10": {"on_each_member's_sign": {"agree": 3, "disagree": 0}, "on_each_pair's_order": {"agree": 0, "disagree": 0, "too_close_to_tell": 3}, "mean_difference": -0.00333, "mean_absolute_difference_as_percent_of_the_mean_size": 2.9, "mean_absolute_difference_in_changes_between_members_as_percent_of_their_mean_size": null}, "ωB97M-V against r²SCAN+rVV10": {"on_each_member's_sign": {"agree": 3, "disagree": 0}, "on_each_pair's_order": {"agree": 0, "disagree": 0, "too_close_to_tell": 3}, "mean_difference": 0.0, "mean_absolute_difference_as_percent_of_the_mean_size": 0.0, "mean_absolute_difference_in_changes_between_members_as_percent_of_their_mean_size": null}, "vdW-DF2 against r²SCAN+rVV10": {"on_each_member's_sign": {"agree": 2, "disagree": 0}, "on_each_pair's_order": {"agree": 0, "disagree": 0, "too_close_to_tell": 1}, "mean_difference": -0.01, "mean_absolute_difference_as_percent_of_the_mean_size": 8.3, "mean_absolute_difference_in_changes_between_members_as_percent_of_their_mean_size": null}}}]}